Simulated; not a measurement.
{"material": "P2/c InTaO₄(010) on Pnma GeS(001)", "family": "junctions of semiconductors and insulators", "design": {"substrate": "GeS", "film": "InTaO4", "fit": 1}, "method": "One abrupt interface between two stoichiometric slabs in vacuum, at 0 K, with the film strained to the substrate. Indices are on the axes of each space group's standard setting. Each crystal was relaxed beforehand in r²SCAN+rVV10 in VASP. The learned potential PET-MAD ranked its faces and endings, and with D3 chose the arrangement, and but for magnetic metals and some other magnets set the film's thinning and inner displacements and each slab's far face, which DFT holds as they are. r²SCAN+rVV10 in our DFT code (PAW, 480 eV, dipole correction) relaxed up to 6 Å on each side of the interface, and the same atoms of each slab alone, for up to three pairs of endings. The values are those of the pair with the highest work of separation less the cost of its two cuts, which is the potential's less what the bare slabs gain in DFT. Band edges are those of the unstrained bulk crystals in HSE06, plus any spin–orbit shift from r²SCAN in VASP, lined up by the atoms' potentials in each slab's middle, and followed to the interface along any field there.", "check_against_measurements": {"summary": "The valence offsets were compared with published measurements on 103 pairs, whatever face was measured, and the conduction offsets on 40, many of them derived from measured gaps. They were 0.91 and 0.93 eV off (root mean square). Half of the valence offsets were within 0.38 eV, but 19 missed by over 1 eV, and the worst by 3.9 eV. Sorted afterwards, those with a face that is said to be made neutral by a partly filled plane, or with a warning of a field, did no better than predicting no change, and those with a gap of over 6 eV were about 1.2 eV off. The work and the dipole are unchecked. About a fifth of the library was added after this comparison: most of its magnets, ordered alloys and semimetals, every crystal of over 24 atoms, and those with Pr, Nd or a noble gas.", "properties": {"valence offset": {"bar": "missed, with a mean error in a change of 0.92 eV, against a bar of 0.35 and 1.76 for predicting no change", "least_change_taken_as_resolved": "0.95 eV"}, "conduction offset": {"bar": "missed, with a mean error in a change of 0.70 eV, against a bar of 0.35 and 1.42 for predicting no change", "least_change_taken_as_resolved": "0.95 eV"}}}, "warnings": ["Nothing tests how far the two crystals would react in time, or whether this interface could be grown. Other faces, endings or oxygen contents can give very different values."], "substrate": {"formula": "GeS", "space_group": "Pnma", "lattice_lengths_A": [10.519, 3.602, 4.409], "face": "(001)", "cells_in_the_ending": 1, "outer_planes_before_relaxing": "Ge, S₂ at 1.6 Å, Ge at 2.2 Å", "on_the_relaxed_bare_face": "each element's outermost atom lies at a depth of 0.0 Å for Ge and 1.2 Å for S", "hse06_gap_eV": 1.69, "r2scan_rvv10_gap_without_spin_orbit_coupling_eV": 1.3, "spin_orbit_coupling_included": true, "bare_ionisation_energy_eV": 5.11, "bare_electron_affinity_eV": 3.42}, "film": {"formula": "InTaO4", "space_group": "P2/c", "lattice_lengths_A": [4.837, 5.782, 5.162], "face": "(010)", "cells_in_the_ending": 1, "outer_planes_before_relaxing": "O₂, In at 0.3 Å, Ta at 1.2 Å, O₂ at 1.6 Å", "on_the_relaxed_bare_face": "each element's outermost atom lies at a depth of 0.0 Å for O, 0.6 Å for In and 1.1 Å for Ta", "note": "The lattice lengths are the unstrained crystal's, and the bare levels the strained film's.", "hse06_gap_eV": 5.36, "r2scan_rvv10_gap_without_spin_orbit_coupling_eV": 4.31, "spin_orbit_coupling_included": true, "bare_ionisation_energy_eV": 8.23, "bare_electron_affinity_eV": 2.87}, "fit": "3 cells of InTaO₄(010) on 2 of GeS(001), with [10-1] along [010], in 75.8 Å² and 224 atoms; the film is strained by +3.9% and −2.6% in the plane and −0.9% along its normal", "values": {"valence_offset_eV": -3.08, "conduction_offset_eV": 0.59, "work_of_separation_J_per_m2": 0.45, "shortest_distance_across_A": 2.05, "interface_dipole_eV": 0.04, "alignment": "straddling (type I), with the lower conduction edge in GeS and the higher valence edge in GeS"}, "standard_errors": {}, "definitions": {"valence_offset_eV": "The film's valence edge less the substrate's.", "conduction_offset_eV": "The film's conduction edge less the substrate's.", "work_of_separation_J_per_m2": "The energy to part the interface into two relaxed slabs, with the film still strained.", "shortest_distance_across_A": "The shortest distance between an atom of the substrate and one of the film.", "interface_dipole_eV": "How far joining raises the film's levels against the substrate's, from where a common vacuum level puts them."}, "search": ["the learned potential PET-MAD, with D3's dispersion, relaxed 32 placings, and has a work of separation of 0.42 J/m² for this one", "GeS ends, before relaxing and in one cell of its face, in Ge, S₂ at 1.6 Å, Ge at 2.2 Å", "InTaO₄ ends, before relaxing and in one cell of its face, in O₂, In at 0.3 Å, Ta at 1.2 Å, O₂ at 1.6 Å"], "other_endings": [], "bonding": "shortest distance across 2.05 Å (O–Ge, the film's atom first); contacts within 1.17 times their covalent radii and 0.7 Å of both atoms' shortest: O–Ge 1.3 per nm² at 2.05 Å, In–Ge 1.3 per nm² at 2.77 Å", "structure": {"cell_A": [[-7.204, 0.0, 0.0], [-3.602, -10.519, 0.0], [0.0, 0.0, 60.48]], "symbols": "Ge S S Ge Ge S S Ge Ge S S Ge Ge S S Ge Ge S S Ge Ge S S Ge Ge S S Ge Ge S S Ge Ge S S Ge Ge S S Ge Ge S S Ge Ge S S Ge Ge S S Ge Ge S S Ge Ge S S Ge Ge S S Ge Ge S S Ge Ge S S Ge Ge S S Ge Ge S S Ge O O In Ta O O O O Ta In O O O O In Ta O O O O Ta In O O O O In Ta O O O O Ta In O O O O In Ta O O O O Ta In O O O O In Ta O O O O Ta In O O O O In Ta O O O O Ta In O O O O In Ta O O O O Ta In O O O O In Ta O O O O Ta In O O O O In Ta O O O O Ta In O O O O In Ta O O O O Ta In O O O O In Ta O O O O Ta In O O O O In Ta O O O O Ta In O O", "substrate_atoms": 80, "positions_from_the_learned_potential_A": [[-4.5, -10.05, 7.5], [-6.3, -9.04, 8.77], [-4.5, -1.59, 8.78], [-6.31, -6.6, 9.26], [-6.3, -1.27, 10.38], [-4.5, -6.89, 10.84], [-6.3, -3.63, 10.96], [-4.5, -9.26, 11.57], [-4.5, -3.94, 12.55], [-6.3, -8.91, 13.15], [-4.5, -1.59, 13.26], [-6.3, -6.56, 13.81], [-6.3, -1.3, 14.86], [-4.5, -6.85, 15.41], [-6.3, -3.66, 15.47], [-4.5, -9.22, 16.02], [-4.5, -3.96, 17.06], [-6.3, -8.92, 17.61], [-4.5, -1.59, 17.67], [-6.3, -6.56, 18.22], [-6.3, -1.3, 19.27], [-4.5, -6.85, 19.82], [-6.3, -3.66, 19.88], [-4.5, -9.22, 20.42], [-4.5, -3.96, 21.47], [-6.3, -8.92, 22.02], [-4.5, -1.59, 22.08], [-6.3, -6.56, 22.63], [-6.3, -1.3, 23.68], [-4.49, -6.86, 24.23], [-6.31, -3.63, 24.21], [-4.49, -9.22, 24.96], [-4.5, -3.95, 25.92], [-6.28, -8.91, 26.56], [-4.59, -1.57, 26.53], [-6.27, -6.52, 27.11], [-6.33, -1.38, 28.15], [-4.48, -6.79, 28.76], [-6.3, -3.82, 28.55], [-4.37, -4.58, 29.6], [-8.1, -10.05, 7.5], [-9.9, -9.04, 8.77], [-0.9, -1.59, 8.78], [-2.7, -6.6, 9.26], [-2.7, -1.27, 10.38], [-8.11, -6.89, 10.84], [-2.7, -3.63, 10.96], [-8.1, -9.26, 11.57], [-8.1, -3.94, 12.55], [-9.9, -8.91, 13.15], [-0.9, -1.59, 13.26], [-2.7, -6.56, 13.81], [-2.7, -1.3, 14.86], [-8.1, -6.85, 15.41], [-2.7, -3.66, 15.47], [-8.1, -9.22, 16.02], [-8.1, -3.96, 17.06], [-9.91, -8.92, 17.61], [-0.9, -1.59, 17.67], [-2.7, -6.56, 18.22], [-2.7, -1.3, 19.27], [-8.1, -6.85, 19.82], [-2.7, -3.66, 19.88], [-8.1, -9.22, 20.42], [-8.1, -3.96, 21.47], [-9.91, -8.92, 22.02], [-0.9, -1.59, 22.08], [-2.7, -6.56, 22.63], [-2.7, -1.3, 23.68], [-8.11, -6.86, 24.22], [-2.7, -3.65, 24.32], [-8.08, -9.22, 24.96], [-8.07, -3.98, 25.84], [-9.89, -8.96, 26.58], [-0.9, -1.61, 26.57], [-2.64, -6.61, 27.15], [-2.76, -1.41, 28.15], [-8.0, -6.91, 28.81], [-2.76, -3.79, 28.15], [-7.97, -4.86, 29.98], [-4.46, -4.36, 52.98], [-4.82, -7.39, 52.98], [-4.64, -2.37, 52.39], [-4.64, -5.88, 51.89], [-6.37, -2.68, 51.34], [-6.51, -5.56, 51.34], [-4.72, -7.28, 50.21], [-4.56, -4.46, 50.21], [-6.44, -4.12, 49.73], [-2.84, -4.12, 49.01], [-6.82, -5.56, 48.58], [-6.05, -2.68, 48.58], [-4.24, -4.43, 47.27], [-5.03, -7.31, 47.27], [-4.64, -2.36, 46.88], [-4.64, -5.87, 46.1], [-6.35, -2.73, 45.65], [-6.53, -5.51, 45.65], [-4.74, -7.27, 44.5], [-4.55, -4.48, 44.5], [-6.44, -4.12, 44.05], [-2.84, -4.12, 43.27], [-6.84, -5.56, 42.88], [-6.05, -2.68, 42.88], [-4.24, -4.43, 41.54], [-5.03, -7.31, 41.54], [-4.64, -2.36, 41.15], [-4.64, -5.87, 40.37], [-6.35, -2.73, 39.92], [-6.53, -5.51, 39.92], [-4.74, -7.27, 38.77], [-4.55, -4.48, 38.77], [-6.44, -4.12, 38.32], [-2.84, -4.12, 37.54], [-6.84, -5.56, 37.15], [-6.05, -2.68, 37.15], [-4.26, -4.43, 35.81], [-5.03, -7.31, 35.81], [-4.64, -2.36, 35.46], [-4.61, -5.88, 34.67], [-6.36, -2.7, 34.23], [-6.53, -5.53, 34.17], [-4.72, -7.26, 33.0], [-4.54, -4.42, 33.07], [-6.41, -4.01, 32.68], [-2.84, -4.07, 31.85], [-6.67, -5.54, 31.35], [-6.24, -2.58, 31.5], [-8.06, -7.87, 52.98], [-4.82, -0.38, 52.98], [-8.24, -5.88, 52.39], [-8.24, -9.38, 51.89], [-2.77, -6.18, 51.34], [-10.11, -9.07, 51.34], [-4.72, -0.27, 50.21], [-8.16, -7.97, 50.21], [-2.84, -7.62, 49.73], [-6.44, -7.62, 49.01], [-3.22, -9.07, 48.58], [-2.45, -6.18, 48.58], [-7.84, -7.94, 47.27], [-5.03, -0.3, 47.27], [-8.24, -5.87, 46.88], [-8.24, -9.38, 46.1], [-2.75, -6.23, 45.65], [-10.14, -9.02, 45.65], [-4.74, -0.25, 44.5], [-8.15, -7.99, 44.5], [-2.84, -7.62, 44.05], [-6.44, -7.62, 43.27], [-3.23, -9.06, 42.88], [-2.44, -6.18, 42.88], [-7.84, -7.94, 41.54], [-5.03, -0.3, 41.54], [-8.24, -5.87, 41.15], [-8.24, -9.38, 40.37], [-2.75, -6.23, 39.92], [-10.14, -9.02, 39.92], [-4.74, -0.25, 38.77], [-8.15, -7.99, 38.77], [-2.84, -7.62, 38.32], [-6.44, -7.62, 37.54], [-3.23, -9.06, 37.15], [-2.44, -6.18, 37.15], [-7.86, -7.93, 35.83], [-5.02, -0.3, 35.83], [-8.24, -5.87, 35.43], [-8.23, -9.37, 34.69], [-2.76, -6.26, 34.22], [-10.13, -9.06, 34.2], [-4.7, -0.27, 33.06], [-8.15, -7.95, 33.07], [-2.83, -7.67, 32.55], [-6.45, -7.6, 31.95], [-10.23, -9.14, 31.4], [-2.53, -6.21, 31.45], [-0.86, -0.85, 52.98], [-8.42, -3.88, 52.98], [-4.64, -9.38, 52.39], [-1.04, -2.37, 51.89], [-6.37, -9.69, 51.34], [-2.9, -2.05, 51.34], [-8.32, -3.78, 50.21], [-0.96, -0.96, 50.21], [-2.84, -0.61, 49.73], [-6.44, -0.61, 49.01], [-3.22, -2.06, 48.58], [-6.05, -9.69, 48.58], [-0.64, -0.92, 47.27], [-1.43, -3.8, 47.27], [-4.64, -9.38, 46.88], [-1.04, -2.36, 46.1], [-6.35, -9.74, 45.65], [-2.93, -2.0, 45.65], [-8.34, -3.76, 44.5], [-0.95, -0.97, 44.5], [-2.84, -0.61, 44.05], [-6.44, -0.61, 43.27], [-3.23, -2.05, 42.88], [-6.05, -9.69, 42.88], [-0.64, -0.92, 41.54], [-1.43, -3.8, 41.54], [-4.64, -9.38, 41.15], [-1.04, -2.36, 40.37], [-6.35, -9.74, 39.92], [-2.93, -2.0, 39.92], [-8.34, -3.76, 38.77], [-0.95, -0.97, 38.77], [-2.84, -0.61, 38.32], [-6.44, -0.61, 37.54], [-3.23, -2.05, 37.15], [-6.05, -9.69, 37.15], [-0.66, -0.93, 35.83], [-1.44, -3.81, 35.82], [-4.63, -9.38, 35.44], [-1.11, -2.35, 34.68], [-6.35, -9.7, 34.22], [-2.95, -1.99, 34.21], [-8.34, -3.78, 33.07], [-0.97, -0.92, 33.07], [-2.83, -0.55, 32.52], [-6.44, -0.57, 32.03], [-3.03, -2.0, 31.39], [-6.24, -9.58, 31.4]], "relaxed_positions_A": [[-4.5, -10.05, 7.5], [-6.3, -9.04, 8.77], [-4.5, -1.59, 8.78], [-6.31, -6.6, 9.26], [-6.3, -1.27, 10.38], [-4.5, -6.89, 10.84], [-6.3, -3.63, 10.96], [-4.5, -9.26, 11.57], [-4.5, -3.94, 12.55], [-6.3, -8.91, 13.15], [-4.5, -1.59, 13.26], [-6.3, -6.56, 13.81], [-6.3, -1.3, 14.86], [-4.5, -6.85, 15.41], [-6.3, -3.66, 15.47], [-4.5, -9.22, 16.02], [-4.5, -3.96, 17.06], [-6.3, -8.92, 17.61], [-4.5, -1.59, 17.67], [-6.3, -6.56, 18.22], [-6.3, -1.3, 19.27], [-4.5, -6.85, 19.82], [-6.3, -3.66, 19.88], [-4.5, -9.22, 20.42], [-4.5, -3.96, 21.47], [-6.3, -8.92, 22.02], [-4.5, -1.59, 22.08], [-6.3, -6.56, 22.63], [-6.3, -1.3, 23.68], [-4.49, -6.87, 24.23], [-6.31, -3.64, 24.23], [-4.49, -9.21, 24.95], [-4.5, -3.98, 25.87], [-6.28, -8.9, 26.57], [-4.57, -1.56, 26.51], [-6.27, -6.54, 27.11], [-6.32, -1.38, 28.13], [-4.48, -6.81, 28.79], [-6.29, -3.86, 28.47], [-4.35, -4.57, 29.53], [-8.1, -10.05, 7.5], [-9.9, -9.04, 8.77], [-0.9, -1.59, 8.78], [-2.7, -6.6, 9.26], [-2.7, -1.27, 10.38], [-8.11, -6.89, 10.84], [-2.7, -3.63, 10.96], [-8.1, -9.26, 11.57], [-8.1, -3.94, 12.55], [-9.9, -8.91, 13.15], [-0.9, -1.59, 13.26], [-2.7, -6.56, 13.81], [-2.7, -1.3, 14.86], [-8.1, -6.85, 15.41], [-2.7, -3.66, 15.47], [-8.1, -9.22, 16.02], [-8.1, -3.96, 17.06], [-9.91, -8.92, 17.61], [-0.9, -1.59, 17.67], [-2.7, -6.56, 18.22], [-2.7, -1.3, 19.27], [-8.1, -6.85, 19.82], [-2.7, -3.66, 19.88], [-8.1, -9.22, 20.42], [-8.1, -3.96, 21.47], [-9.91, -8.92, 22.02], [-0.9, -1.59, 22.08], [-2.7, -6.56, 22.63], [-2.7, -1.3, 23.68], [-8.11, -6.87, 24.22], [-2.7, -3.65, 24.3], [-8.08, -9.2, 24.96], [-8.08, -3.99, 25.83], [-9.89, -8.94, 26.59], [-0.88, -1.58, 26.54], [-2.62, -6.63, 27.2], [-2.73, -1.45, 28.14], [-7.97, -6.93, 28.85], [-2.71, -3.84, 28.08], [-7.98, -4.84, 29.92], [-4.47, -4.36, 52.96], [-4.82, -7.39, 52.97], [-4.64, -2.37, 52.38], [-4.64, -5.88, 51.87], [-6.38, -2.68, 51.33], [-6.51, -5.56, 51.33], [-4.73, -7.28, 50.2], [-4.57, -4.46, 50.2], [-6.45, -4.12, 49.72], [-2.84, -4.12, 49.0], [-6.83, -5.56, 48.57], [-6.06, -2.68, 48.57], [-4.25, -4.43, 47.26], [-5.04, -7.31, 47.26], [-4.65, -2.36, 46.86], [-4.64, -5.87, 46.09], [-6.35, -2.73, 45.64], [-6.54, -5.51, 45.64], [-4.74, -7.27, 44.49], [-4.55, -4.48, 44.48], [-6.45, -4.12, 44.03], [-2.84, -4.12, 43.26], [-6.84, -5.56, 42.87], [-6.05, -2.68, 42.87], [-4.25, -4.43, 41.53], [-5.04, -7.31, 41.53], [-4.65, -2.36, 41.13], [-4.64, -5.87, 40.36], [-6.35, -2.73, 39.91], [-6.54, -5.51, 39.91], [-4.74, -7.27, 38.76], [-4.55, -4.48, 38.75], [-6.45, -4.12, 38.3], [-2.84, -4.12, 37.53], [-6.84, -5.56, 37.14], [-6.05, -2.68, 37.14], [-4.27, -4.43, 35.81], [-5.04, -7.31, 35.8], [-4.64, -2.36, 35.42], [-4.62, -5.88, 34.65], [-6.37, -2.7, 34.21], [-6.53, -5.53, 34.15], [-4.73, -7.27, 32.99], [-4.55, -4.41, 33.07], [-6.41, -4.02, 32.64], [-2.85, -4.07, 31.81], [-6.66, -5.52, 31.33], [-6.24, -2.58, 31.47], [-8.07, -7.87, 52.96], [-4.82, -0.38, 52.97], [-8.25, -5.88, 52.38], [-8.25, -9.38, 51.87], [-2.78, -6.18, 51.33], [-10.11, -9.07, 51.33], [-4.73, -0.27, 50.2], [-8.17, -7.97, 50.2], [-2.84, -7.62, 49.72], [-6.45, -7.62, 49.0], [-3.23, -9.07, 48.57], [-2.46, -6.18, 48.57], [-7.85, -7.94, 47.26], [-5.04, -0.3, 47.26], [-8.25, -5.87, 46.86], [-8.25, -9.38, 46.09], [-2.75, -6.23, 45.64], [-10.14, -9.02, 45.64], [-4.74, -0.25, 44.49], [-8.16, -7.99, 44.48], [-2.85, -7.62, 44.03], [-6.45, -7.62, 43.26], [-3.24, -9.06, 42.87], [-2.45, -6.18, 42.87], [-7.85, -7.94, 41.53], [-5.04, -0.3, 41.53], [-8.25, -5.87, 41.13], [-8.25, -9.38, 40.36], [-2.75, -6.23, 39.91], [-10.14, -9.02, 39.91], [-4.74, -0.25, 38.76], [-8.16, -7.99, 38.75], [-2.85, -7.62, 38.3], [-6.45, -7.62, 37.53], [-3.24, -9.06, 37.14], [-2.45, -6.18, 37.14], [-7.86, -7.93, 35.82], [-5.03, -0.3, 35.82], [-8.24, -5.87, 35.39], [-8.23, -9.37, 34.66], [-2.77, -6.26, 34.21], [-10.13, -9.06, 34.18], [-4.71, -0.28, 33.05], [-8.15, -7.95, 33.05], [-2.84, -7.66, 32.52], [-6.46, -7.59, 31.88], [-10.23, -9.13, 31.38], [-2.53, -6.2, 31.44], [-0.87, -0.85, 52.96], [-8.43, -3.88, 52.97], [-4.64, -9.38, 52.38], [-1.04, -2.37, 51.87], [-6.38, -9.69, 51.33], [-2.91, -2.05, 51.33], [-8.33, -3.78, 50.2], [-0.97, -0.96, 50.2], [-2.84, -0.61, 49.72], [-6.45, -0.61, 49.0], [-3.23, -2.06, 48.57], [-6.06, -9.69, 48.57], [-0.65, -0.92, 47.26], [-1.44, -3.8, 47.26], [-4.65, -9.38, 46.86], [-1.04, -2.36, 46.09], [-6.35, -9.74, 45.64], [-2.94, -2.0, 45.64], [-8.34, -3.76, 44.49], [-0.95, -0.97, 44.48], [-2.85, -0.61, 44.03], [-6.45, -0.61, 43.26], [-3.24, -2.05, 42.87], [-6.05, -9.69, 42.87], [-0.65, -0.92, 41.53], [-1.44, -3.8, 41.53], [-4.65, -9.38, 41.13], [-1.04, -2.36, 40.36], [-6.35, -9.74, 39.91], [-2.94, -2.0, 39.91], [-8.34, -3.76, 38.76], [-0.95, -0.97, 38.75], [-2.85, -0.61, 38.3], [-6.45, -0.61, 37.53], [-3.24, -2.05, 37.14], [-6.05, -9.69, 37.14], [-0.66, -0.93, 35.82], [-1.44, -3.81, 35.81], [-4.64, -9.38, 35.4], [-1.1, -2.36, 34.66], [-6.36, -9.71, 34.2], [-2.94, -1.99, 34.19], [-8.34, -3.78, 33.06], [-0.96, -0.91, 33.06], [-2.83, -0.55, 32.5], [-6.45, -0.57, 31.96], [-3.02, -2.0, 31.37], [-6.24, -9.58, 31.38]], "largest_force_eV_per_A": 0.044}, "run_times": ["structure search with the learned potential PET-MAD and D3 (224 atoms): 478 s on 16 vCPUs (AMD EPYC).", "r²SCAN+rVV10 potentials and edges of a bulk crystal in our DFT code, 2 runs (8 to 12 atoms): 5 to 6 s each on 16 vCPUs (AMD EPYC, Intel Xeon).", "HSE06 band edges of a bulk crystal in our DFT code, 2 runs (8 to 12 atoms): 6 to 8 s each on 16 vCPUs (AMD EPYC).", "r²SCAN+rVV10 relaxation of a slab in our DFT code, 3 runs (80 to 224 atoms): 169 to 1,185 s each on 16 vCPUs (AMD EPYC, Intel Xeon).", "r²SCAN+rVV10 single point of a slab in our DFT code, 3 runs (80 to 224 atoms): 70 to 420 s each on 16 vCPUs (AMD EPYC, Intel Xeon)."]}